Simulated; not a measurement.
{"subject": "Segregation of Al to the Σ5 (210)[001] symmetric tilt boundary of Mo (bcc)", "series": ["Guests at the Σ5 (210)[001] symmetric tilt boundary of Mo (bcc), in which the guest changes", "Al at the grain boundaries of Mo (bcc), in which the boundary changes", "Al at the Σ5 (210)[001] symmetric tilt boundary of bcc metals, in which the host changes"], "method": "Plane-wave PAW r²SCAN, at a cutoff of 450 eV, with no spin–orbit coupling, zero-point energy or entropy. The periodic cell has 146 sites and one guest for every 0.89 nm² of the boundary, 7.0 Å from its images. Its size is fixed, and its second boundary, whose atoms are held, is 13.1 Å away. The learned potential PET-MAD proposed forms at the boundary from 38 starts. r²SCAN relaxed 8 of those forms, mostly the likeliest to be lowest. The perfect crystal, in a cell of 128 sites, was searched likewise. The starts had the guest both on sites and in holes, and an atom that it replaces goes to the perfect crystal. A guest beside a vacancy wasn't tried, and a large one may lie lower there. Relaxations ran to 0.015 eV/Å, looser than the program's default, on 4 k-points with a Gaussian smearing of 0.25 eV. Each energy is a single point on 24 k-points, at a smearing of 0.15 eV, with a search for lower electronic states, extrapolated to no smearing. In those the program solves a few k-points and interpolates to the rest, which isn't its default, and the search's trials take a coarser mesh. The other cells' meshes are about as dense. The other methods are such single points on r²SCAN's lowest structures, scaled to their own volume of Mo: PBEsol (300 eV, lengths × 0.9932) and RPBE (300 eV, lengths × 1.008). Neighbours are an element's atoms up to 1.25 times as far as its nearest. A segregation energy is a form's energy less that of the guest's lowest form in the perfect crystal, so a negative one means that the boundary binds it. Whether the guest would dissolve or precipitate isn't tested.", "known_errors": "In our tests on 14 cases in metals, twice the area moved the lowest segregation energy by 0.04 eV on average (6% of the mean size, and at most 0.20 eV), and the change in the work of separation by 0.05 eV on average (5% of the mean size, and at most 0.39 eV). Harder searches on other potentials found a form over 0.05 eV lower, in the bulk or at the boundary, in none of 40 random cases, and on the faces in 1 of 40.", "lab_check": "This sort missed its lab check, of segregation energies in metals. Differences between guests' enthalpies in one metal were off by 0.43 eV, or 139% of their measured size. The median of three of our higher-energy boundaries stood for a polycrystal. Ours is the lowest site's energy at 0 K, while a measurement is made hot, and averages over many sites.", "clean_boundary": {"method": "r²SCAN", "crystal": "bcc", "sigma": 5, "disorientation_deg": 36.87, "energy_J_m2": 2.16, "excess_volume_A": 0.24, "work_of_separation_J_m2": 4.6, "roomiest_hole_radius_A": 2.07, "roomiest_hole_radius_in_the_bulk_A": 1.76, "repeat_in_coincidence_cells": 4, "found_by": "A search of 8,089 trials on interatomic potentials, ranked by the learned PET-MAD, varied the grains' slide, the boundary's number of atoms and its repeat, at the crystal's composition. r²SCAN relaxed the lowest candidates, and this is the lowest of those that ended soundly, or the simplest that ties with it. Another form lies within 3% of its energy."}, "in_the_perfect_crystal": [{"form": "in place of Mo", "r²SCAN": {"site_without_the_guest": {"neighbours": "14 Mo at a mean 2.91 Å", "Voronoi_volume_A3": 15.6}, "guest_to_neighbours_A": {"Mo": [2.76, 2.76, 2.76, 2.76, 2.76, 2.76, 2.76, 2.76, 3.11, 3.11, 3.11, 3.11, 3.11, 3.11]}, "guest_Voronoi_volume_A3": 15.9, "largest_move_of_the_host_A": 0.04, "guest_Bader_charge_e": 1.03}}], "at_the_boundary": [{"form": "in place of Mo, 0.3 Å from the plane", "such_places_per_nm2": 2.25, "r²SCAN": {"site_without_the_guest": {"neighbours": "9 Mo at a mean 2.73 Å", "Voronoi_volume_A3": 15.8}, "guest_off_that_site_A": 0.34, "guest_to_neighbours_A": {"Mo": [2.55, 2.58, 2.58, 2.6, 2.62, 2.74, 2.75, 2.78, 2.83, 3.03]}, "guest_Voronoi_volume_A3": 15.1, "largest_move_of_the_host_A": 0.14, "guest_Bader_charge_e": 1.36, "segregation_energy_eV": -0.27}}, {"form": "in place of Mo, 0.5 Å from the plane", "such_places_per_nm2": 2.25, "r²SCAN": {"site_without_the_guest": {"neighbours": "9 Mo at a mean 2.75 Å", "Voronoi_volume_A3": 16.4}, "guest_off_that_site_A": 0.6, "guest_to_neighbours_A": {"Mo": [2.55, 2.57, 2.59, 2.6, 2.62, 2.74, 2.75, 2.78, 2.83, 3.03]}, "guest_Voronoi_volume_A3": 15.1, "largest_move_of_the_host_A": 0.5, "guest_Bader_charge_e": 1.35, "segregation_energy_eV": -0.26}}, {"form": "in place of Mo, 2.5 Å from the plane (the tightest site)", "such_places_per_nm2": 2.25, "r²SCAN": {"site_without_the_guest": {"neighbours": "13 Mo at a mean 2.85 Å", "Voronoi_volume_A3": 15.2}, "guest_to_neighbours_A": {"Mo": [2.62, 2.64, 2.65, 2.66, 2.75, 2.75, 2.83, 2.83, 2.94, 3.0, 3.08, 3.1, 3.18]}, "guest_Voronoi_volume_A3": 15.3, "largest_move_of_the_host_A": 0.15, "guest_Bader_charge_e": 1.17, "segregation_energy_eV": -0.19}}, {"form": "in place of Mo, 2.5 Å from the plane", "such_places_per_nm2": 2.25, "r²SCAN": {"site_without_the_guest": {"neighbours": "13 Mo at a mean 2.86 Å", "Voronoi_volume_A3": 15.4}, "guest_to_neighbours_A": {"Mo": [2.62, 2.64, 2.64, 2.67, 2.75, 2.75, 2.82, 2.83, 2.94, 3.0, 3.08, 3.1, 3.17]}, "guest_Voronoi_volume_A3": 15.3, "largest_move_of_the_host_A": 0.42, "guest_Bader_charge_e": 1.18, "segregation_energy_eV": -0.16}}, {"form": "in place of Mo, 3.7 Å from the plane", "such_places_per_nm2": 2.25, "r²SCAN": {"site_without_the_guest": {"neighbours": "14 Mo at a mean 2.92 Å", "Voronoi_volume_A3": 16.0}, "guest_to_neighbours_A": {"Mo": [2.74, 2.74, 2.76, 2.76, 2.82, 2.84, 2.84, 2.86, 2.96, 3.03, 3.1, 3.12, 3.17, 3.19]}, "guest_Voronoi_volume_A3": 16.2, "largest_move_of_the_host_A": 0.08, "guest_Bader_charge_e": 0.95, "segregation_energy_eV": -0.15}}, {"form": "in place of Mo, 2.4 Å from the plane", "such_places_per_nm2": 2.25, "r²SCAN": {"site_without_the_guest": {"neighbours": "13 Mo at a mean 2.88 Å", "Voronoi_volume_A3": 15.8}, "guest_to_neighbours_A": {"Mo": [2.62, 2.64, 2.65, 2.66, 2.75, 2.75, 2.82, 2.83, 2.94, 2.99, 3.08, 3.11, 3.17]}, "guest_Voronoi_volume_A3": 15.3, "largest_move_of_the_host_A": 0.75, "guest_Bader_charge_e": 1.18, "segregation_energy_eV": -0.15}}, {"form": "in place of Mo, 1.4 Å from the plane (the roomiest site)", "such_places_per_nm2": 2.25, "r²SCAN": {"site_without_the_guest": {"neighbours": "15 Mo at a mean 3.06 Å", "Voronoi_volume_A3": 18.1}, "guest_to_neighbours_A": {"Mo": [2.82, 2.83, 2.83, 2.89, 2.93, 2.98, 3.03, 3.04, 3.09, 3.17, 3.19, 3.2, 3.24, 3.41, 3.42]}, "guest_Voronoi_volume_A3": 18.5, "largest_move_of_the_host_A": 0.08, "guest_Bader_charge_e": 0.65, "segregation_energy_eV": 0.0}}], "lowest_form": {"segregation_energy_eV": {"r²SCAN": -0.27, "PBEsol": -0.19, "RPBE": -0.25}, "agreement": "The methods agree on the sign. In r²SCAN, PBEsol and RPBE the boundary binds the guest. They span 0.08 eV, or 30% of the largest."}, "cohesion": {"method": "The cell is parted at the weakest cut that was found for the clean boundary (others may be as weak) by 13 Å of vacuum, with a dipole correction, and relaxed. The change in the work of separation is the guest's energy on the faces less that in its lowest form at the boundary (Rice and Wang's measure), so a positive one strengthens it and a negative one embrittles it. This is ideal brittle parting, with no plasticity, and it matters only as far as the guest gathers there. r²SCAN relaxed 4 of the potential's forms on the faces. Some places that would also draw an added Mo atom out of the perfect crystal aren't counted for an added guest.", "lab_check": "This sort passed its lab check, of the sign of a guest's effect on cohesion in metals. Most of those measurements are loose, and the size of the change is unchecked.", "with_the_guest_in_its_lowest_form_on_or_just_under_either_face": {"form": "in place of Mo, in the outermost plane of a face", "r²SCAN": {"site_without_the_guest": {"neighbours": "7 Mo at a mean 2.77 Å"}, "guest_to_neighbours_A": {"Mo": [2.69, 2.69, 2.73, 2.73, 3.06, 3.06, 3.07, 3.08]}, "largest_move_of_the_host_A": 0.09, "guest_Bader_charge_e": 0.53, "change_in_work_function_eV": 0.05, "segregation_energy_eV": -1.24}, "change_in_work_of_separation_eV_per_guest": {"r²SCAN": -0.98, "PBEsol": -1.1, "RPBE": -0.9}, "at_this_coverage": {"r²SCAN": {"J_m2": -0.18, "percent_of_the_clean_work": -3.8}}, "agreement": "The methods agree on the sign. In r²SCAN, PBEsol and RPBE it lowers the work of separation of the boundary. They span 0.20 eV, or 18% of the largest."}, "with_the_guest_left_where_that_cut_finds_it": "the same form"}, "structure": {"about": "The lowest form at the boundary, relaxed in r²SCAN, in Å, from the guest outwards. The boundary is normal to z.", "cell": [[12.603, 0.0, 0.0], [0.0, 7.045, 0.0], [0.0, 0.0, 26.192]], "atoms": "Al 0.00 0.00 0.00; Mo 2.47 0.38 0.49; Mo -2.52 0.33 0.40; Mo -1.51 0.62 -2.00; Mo 0.05 -2.11 1.52; Mo 1.62 0.61 -1.97; Mo -1.50 -2.22 -0.57; Mo 0.03 0.69 2.66; Mo 1.61 -2.20 -0.57; Mo 0.06 2.67 -0.94; Mo 0.06 -1.54 -2.61; Mo -1.54 2.72 1.95; Mo 1.61 2.74 1.98; Mo -3.14 -2.09 1.52; Mo -1.55 -1.43 3.51; Mo 1.62 -1.42 3.52; Mo 3.22 -2.09 1.52; Mo 0.06 1.31 -3.99; Mo -3.13 2.70 -0.96; Mo -3.07 -1.52 -2.59; Mo 3.24 2.68 -0.94; Mo -3.15 0.68 2.87; Mo 3.20 -1.52 -2.57; Mo 3.21 0.69 2.92; Mo -1.51 3.39 -3.25; Mo 1.63 3.38 -3.23; Mo -4.61 0.62 -1.86; Mo -1.51 -0.82 -4.71; Mo 4.96 0.30 0.75; Mo 1.65 -0.82 -4.69; Mo -5.03 0.30 0.66; Mo -4.64 -2.12 -0.55; Mo 4.77 0.61 -1.80; Mo -3.10 1.33 -3.97; Mo 4.76 -2.11 -0.54; Mo 3.23 1.33 -3.94; Mo -1.53 1.38 4.88; Mo 1.59 1.39 4.89; Mo 0.03 3.45 4.15; Mo 0.04 -0.74 5.57; Mo -4.68 2.75 1.96; Mo 4.75 2.76 1.98; Mo -4.71 -1.45 3.55; Mo 0.06 -2.93 -5.38; Mo 4.78 -1.45 3.57; Mo -3.11 3.46 4.18; Mo 3.18 3.47 4.20; Mo -3.12 -0.76 5.62; Mo 3.19 -0.75 5.65; Mo -1.51 2.02 -6.10; Mo -4.66 3.41 -3.20; Mo 1.64 2.02 -6.08; Mo -4.66 -0.81 -4.65; Mo 4.79 3.40 -3.18; Mo 4.79 -0.81 -4.63; Mo -6.26 -2.15 1.52; Mo 0.07 -0.09 -6.80; Mo -3.09 -2.92 -5.36; Mo -6.26 2.66 -0.92; Mo 3.21 -2.92 -5.35; Mo -6.23 -1.49 -2.55; Mo -4.69 1.38 4.94; Mo -6.26 0.69 2.97; Mo 4.76 1.38 4.95; Mo -1.54 -2.86 6.29; Mo 1.61 -2.86 6.30; Mo 0.04 2.07 6.99; Mo -3.08 -0.08 -6.79; Mo -6.24 1.33 -3.92; Mo 3.22 -0.08 -6.77; Mo -1.54 -0.04 7.71; Mo 1.61 -0.04 7.73; Mo -4.66 2.02 -6.05; Mo -3.12 2.07 7.01; Mo -1.51 -2.19 -7.50; Mo 1.64 -2.19 -7.48; Mo 4.79 2.03 -6.03; Mo 3.18 2.07 7.04; Mo -6.27 3.47 4.23; Mo -4.69 -2.87 6.33; Mo 4.76 -2.87 6.34; Mo -6.27 -0.77 5.68; Mo 0.03 -2.14 8.37; Mo 0.07 2.72 -8.21; Mo -6.24 -2.91 -5.33; Mo -4.66 -2.19 -7.44; Mo -4.69 -0.04 7.75; Mo 1.64 0.65 -8.91; Mo 4.79 -2.18 -7.42; Mo -1.50 0.65 -8.95; Mo 4.76 -0.05 7.77; Mo -3.07 2.72 -8.19; Mo 3.21 2.72 -8.17; Mo -6.23 -0.08 -6.75; Mo -3.12 -2.15 8.40; Mo 3.18 -2.15 8.43; Mo -1.54 2.75 9.11; Mo 1.61 2.76 9.13; Mo -6.27 2.06 7.07; Mo 0.08 -1.49 -9.59; Mo 0.04 0.67 9.83; Mo -4.66 0.64 -8.89; Mo 4.79 0.64 -8.87; Mo -3.10 -1.48 -9.57; Mo 3.24 -1.48 -9.55; Mo -3.12 0.67 9.85; Mo 3.18 0.67 9.88; Mo -6.23 2.73 -8.15; Mo -4.70 2.75 9.16; Mo -1.53 -1.46 10.48; Mo 4.76 2.75 9.17; Mo 1.59 -1.45 10.50; Mo -6.27 -2.15 8.47; Mo 1.69 3.44 -10.25; Mo -1.52 3.46 -10.34; Mo 0.04 1.44 -11.21; Mo -6.24 -1.48 -9.52; Mo 0.03 3.44 11.09; Mo -4.68 -1.46 10.53; Mo 4.75 -1.47 10.55; Mo 3.19 1.37 -11.14; Mo -3.05 1.40 -11.18; Mo -4.68 3.43 -10.16; Mo 4.80 3.42 -10.13; Mo 1.67 -0.82 -11.58; Mo -1.53 -0.85 -11.60; Mo -6.27 0.68 9.91; Mo -3.10 3.45 11.12; Mo 3.13 3.46 11.20; Mo -1.56 1.34 12.07; Mo 1.64 1.37 12.10; Mo -4.69 -0.82 -11.58; Mo 4.80 -0.78 -11.57; Mo 0.03 -0.78 12.53; Mo -6.21 1.34 -11.11; Mo -3.08 -0.82 12.54; Mo 3.16 -0.82 12.54; Mo -4.73 1.40 12.14; Mo 4.78 1.44 12.17; Mo 1.16 -3.24 -12.75; Mo -6.26 3.47 11.30; Mo -1.40 -3.23 -12.90; Mo 3.66 -3.24 -12.48; Mo -3.89 -3.32 -12.62; Mo -6.25 -0.85 12.56; Mo 6.23 -3.23 -12.33"}, "run_times": ["relaxations with the learned potential PET-MAD, which propose the guest's sites, 3 runs (128 to 146 atoms): 113 to 182 s each on 16 vCPUs (AMD EPYC).", "r²SCAN relaxation, 17 runs (128 to 146 atoms): 158 to 1,402 s each on 8 vCPUs (AMD EPYC).", "r²SCAN single point, with a search for lower electronic states, in the DFT code, 7 runs (128 to 146 atoms): 340 to 1,185 s each on 16 vCPUs (AMD EPYC).", "r²SCAN single point, with a search for lower electronic states, in the DFT code, 5 runs (128 to 146 atoms): 37 to 67 s each on one H200.", "PBEsol stresses of the perfect crystal, for its lattice, in the DFT code (1 atoms): 5 s on 16 vCPUs (AMD EPYC).", "PBEsol single point, with a search for lower electronic states, in the DFT code, 2 runs (128 atoms): 144 to 150 s each on 16 vCPUs (AMD EPYC).", "RPBE stresses of the perfect crystal, for its lattice, in the DFT code (1 atoms): 4 s on 16 vCPUs (AMD EPYC).", "RPBE single point, with a search for lower electronic states, in the DFT code, 2 runs (128 atoms): 100 to 115 s each on 16 vCPUs (AMD EPYC).", "PBEsol single point, with a search for lower electronic states, in the DFT code, 4 runs (146 atoms): 21 to 33 s each on one H200.", "RPBE single point, with a search for lower electronic states, in the DFT code, 4 runs (146 atoms): 20 to 38 s each on one H200.", "r²SCAN relaxation, 7 runs (146 to 147 atoms): 13 to 20 s each on one H200.", "r²SCAN single point, with a search for lower electronic states, in the DFT code (146 atoms): 79 s on one H100."]}